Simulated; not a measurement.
{"subject": "a clean grain boundary", "material": "Ge (diamond)", "boundary": "Σ3 (771)/(113)[1-10] asymmetric tilt boundary", "method": "Plane-wave PAW DFT in our DFT code, at 0 K, without vibrations or spin–orbit coupling. The cell is a periodic bicrystal of 248 atoms, with two equivalent boundaries about 18 Å apart. r²SCAN relaxed its atoms (to 0.01 eV/Å, from a shaken start in place of the program's test for saddles) and its third vector, with the other two held at r²SCAN's bulk lattice. The boundary's energy is the bicrystal's excess over the perfect crystal, on the same k-points in the plane. The work of separation is the energy to part one boundary into two faces in the same repeat, so it has no plastic work and no larger reconstruction. The faces are as the cut leaves them, and may keep part of the boundary. r²SCAN relaxed the faces on a coarser mesh, and their energy is on the bicrystal's. The values in HSE06 and PBEsol are single points on r²SCAN's structures, scaled evenly to each method's own bulk volume. The bicrystal's mesh has 3 k-points (2 in HSE06), a Gaussian smearing of 0.01 eV is extrapolated to none, and the smooth cutoff's middle is 450 eV in r²SCAN, 300 eV in HSE06 and 450 eV in PBEsol. The search for lower electronic states was on for these energies.", "search": "Potentials only proposed the structures. 4,507 trials, many with annealing, varied the grains' slide and the boundary's number of atoms, in repeats of up to 2 coincidence cells. Most ran on Tersoff's and Kumagai's potentials for silicon, scaled to this lattice, and the learned potential PET-MAD ranked the best. The first two searches, which were independent, ended on the same energy. r²SCAN relaxed 3 candidates, and this is the lowest that ended soundly, or the simplest within 0.003 J/m² plus 0.7% of it. The cut is the weakest that the potential found among 134 flat and wavy ones, with the two weakest compared in r²SCAN.", "lab_check": "Our energies of semiconductors' boundaries have no lab check, as we found no usable measurement in Si or Ge.", "our_tests": "These are of samples from all our crystals. Of 62 boundaries searched again, about three times as long and from other seeds, 4 fell by 3 to 5% in energy and no other by over 1%. In 30, grains 1.7 times as thick changed the energy by 1.3% on average (at most 6.5%), and the excess volume by 0.03 Å (10% of its mean). Relaxing 13 again, with no symmetry and the program's own tolerances and test for saddles, left 12 within 0.5%, while one grain of the other transformed. On six, VASP's r²SCAN was within 3% of our DFT code's in the work of separation, and in the energy within 4%, or 0.003 J/m² for a twin of 0.02.", "doubts": ["Its work of separation is an upper bound, as a larger repeat or a further search may find a weaker cut.", "Some of these results are doubtful; see the notes after them."], "geometry": {"disorientation_deg": 60.0, "lower_grain's_directions": {"x": "[1-10]", "y": "[1 1 -14]"}, "r²SCAN_lattice_constants_A": [5.677, 5.677, 5.677], "in_series": ["the misorientation of the (111) twin, on other planes through [1-10], at 29.5° (the plane's inclination to (111))"]}, "boundary_energy_J_m2": {"r²SCAN": 0.348, "HSE06": 0.352, "PBEsol": 0.281}, "work_of_separation_J_m2": {"r²SCAN": 2.12, "HSE06": 2.05, "PBEsol": 1.91}, "agreement": "The methods agree on the sign of the boundary's energy, and span 20% of r²SCAN's value. The methods agree on the sign of the work of separation, and span 10% of r²SCAN's value.", "r²SCAN_plain_faces": {"about": "r²SCAN relaxed the perfect crystal's slab, 14 Å thick or more and in its smallest repeat, at the flat cut on this plane that the potential found weakest. Where the grains' planes differ, it's the mean of their two slabs. The work to those faces is the work of that cleaving less the boundary's energy.", "work_of_cleaving_the_perfect_crystal_J_m2": 2.61, "work_of_separation_to_those_faces_J_m2": 2.26}, "r²SCAN_form": {"about": "A bond joins atoms within 3.07 Å. An atom is disturbed if its nearest shells, of twelve or more atoms, lie, as a root mean square, over a tenth of the shortest bond from their places in either grain. A hole's radius is the distance from its middle to the nearest nucleus. Counts are for one boundary.", "excess_volume_A3_per_A2": 0.05, "repeat_in_coincidence_cells": 2, "repeat's_area_A2": 160.3, "the_boundary's_plane_is": "no mirror or glide plane", "disturbed_atoms_per_nm2": 27.4, "net_bonds_missing_per_nm2": -1.9, "bonds_cut_in_separation_per_nm2": 10.0, "shortest_distances_A": {"bicrystal": {"Ge–Ge": 2.4}, "bulk": {"Ge–Ge": 2.46}}, "roomiest_hole's_radius_A": {"bicrystal": 3.07, "bulk": 2.46}}, "r²SCAN_sites": {"about": "The 12 most disturbed of the boundary's unlike sites, and then the bulk's.", "columns": ["element", "height_over_the_boundary_A", "in_each_repeat", "bonds", "shortest_bond_A", "mean_bond_A", "voronoi_volume_A3", "bader_charge_e"], "rows": [["Ge", 2.7, 1, 4, 2.48, 2.51, 25.4, 0.0], ["Ge", 2.7, 1, 4, 2.48, 2.51, 25.4, 0.0], ["Ge", 1.01, 1, 4, 2.48, 2.49, 24.2, 0.02], ["Ge", 0.89, 1, 4, 2.45, 2.47, 22.8, -0.02], ["Ge", -1.95, 1, 4, 2.4, 2.43, 22.6, -0.04], ["Ge", -1.95, 1, 4, 2.41, 2.43, 22.6, -0.03], ["Ge", -4.19, 1, 4, 2.45, 2.46, 23.2, 0.0], ["Ge", -4.19, 1, 4, 2.45, 2.46, 23.2, 0.0], ["Ge", -0.27, 1, 4, 2.43, 2.45, 22.7, 0.0], ["Ge", -0.26, 1, 4, 2.43, 2.45, 22.7, 0.0], ["Ge", -0.76, 1, 4, 2.45, 2.47, 23.3, 0.0], ["Ge", -0.76, 1, 4, 2.45, 2.47, 23.3, 0.0], ["Ge", "bulk", null, 4, 2.46, 2.46, 22.9, 0.0]]}, "band_edges_eV": "None are given. The boundary has a row of atoms with five bonds, whose band may cross the Fermi level between the sampled k-points.", "r²SCAN_other_forms": [{"repeat_in_coincidence_cells": 2, "boundary_energy_J_m2": 0.371, "excess_volume_A3_per_A2": 0.16}, {"repeat_in_coincidence_cells": 2, "boundary_energy_J_m2": 0.371, "excess_volume_A3_per_A2": 0.06}], "r²SCAN_structure": {"about": "The relaxed bicrystal, in Cartesian Å. One boundary lies at z = 17.73, and the other at about 0.", "cell": [[8.028, 0.0, 0.0], [-2.007, 19.969, 0.0], [2.008, 2.722, 35.466]], "atoms": ["Ge 4.01 13.92 0.24", "Ge 0.00 13.93 0.25", "Ge 0.00 0.65 0.35", "Ge 4.01 0.64 0.37", "Ge 4.01 16.32 0.63", "Ge 0.00 16.33 0.64", "Ge 6.04 9.77 0.74", "Ge 1.99 9.77 0.74", "Ge 0.00 8.31 0.86", "Ge 4.01 8.41 0.93", "Ge 6.01 4.17 1.35", "Ge 2.02 4.17 1.35", "Ge 0.00 2.80 1.60", "Ge 4.01 2.79 1.61", "Ge 6.02 16.81 1.93", "Ge 2.01 16.81 1.93", "Ge 6.02 19.18 2.33", "Ge 2.01 19.17 2.35", "Ge 4.02 12.79 2.45", "Ge 0.00 12.82 2.46", "Ge 2.00 11.39 2.60", "Ge 6.03 11.39 2.61", "Ge 0.00 7.20 3.06", "Ge 4.01 7.22 3.08", "Ge 6.02 5.81 3.21", "Ge 2.01 5.81 3.21", "Ge 0.00 20.12 3.75", "Ge 4.02 20.12 3.75", "Ge 8.03 1.82 3.85", "Ge 4.01 1.81 3.87", "Ge 6.02 15.82 4.17", "Ge 2.01 15.81 4.17", "Ge 4.02 14.41 4.32", "Ge 0.00 14.42 4.33", "Ge 2.00 10.23 4.77", "Ge 6.02 10.23 4.77", "Ge 0.00 8.83 4.92", "Ge 4.01 8.83 4.93", "Ge 6.02 4.74 5.43", "Ge 2.01 4.74 5.43", "Ge 8.03 3.39 5.68", "Ge 4.01 3.39 5.69", "Ge 0.00 18.94 5.90", "Ge 4.02 18.95 5.90", "Ge 2.01 17.52 5.98", "Ge 6.02 17.52 5.99", "Ge 4.01 13.25 6.48", "Ge 0.00 13.26 6.48", "Ge 2.01 11.85 6.62", "Ge 6.02 11.85 6.62", "Ge 0.00 7.69 7.10", "Ge 4.01 7.69 7.11", "Ge 6.02 6.32 7.29", "Ge 2.01 6.31 7.29", "Ge 8.03 2.04 7.72", "Ge 4.01 2.03 7.73", "Ge 2.01 0.60 7.78", "Ge 6.02 0.60 7.78", "Ge 2.01 16.32 8.13", "Ge 6.02 16.32 8.13", "Ge 4.01 14.91 8.30", "Ge 0.00 14.91 8.31", "Ge 2.01 10.67 8.77", "Ge 6.02 10.67 8.77", "Ge 0.00 9.30 8.94", "Ge 4.01 9.30 8.95", "Ge 6.02 5.06 9.41", "Ge 2.01 5.06 9.41", "Ge 8.03 3.65 9.58", "Ge 4.01 3.65 9.59", "Ge 0.00 19.37 9.93", "Ge 4.01 19.37 9.93", "Ge 2.01 17.93 9.99", "Ge 6.02 17.93 9.99", "Ge 4.01 13.66 10.42", "Ge 0.00 13.65 10.43", "Ge 2.01 12.28 10.60", "Ge 6.02 12.28 10.61", "Ge 0.00 8.12 11.09", "Ge 4.01 8.12 11.09", "Ge 6.02 6.71 11.23", "Ge 2.01 6.72 11.24", "Ge 8.03 2.45 11.73", "Ge 4.01 2.45 11.73", "Ge 2.00 1.02 11.81", "Ge 6.02 1.03 11.81", "Ge 2.01 16.58 12.03", "Ge 6.02 16.58 12.03", "Ge 4.01 15.23 12.28", "Ge 0.00 15.23 12.28", "Ge 2.01 11.13 12.78", "Ge 6.02 11.14 12.80", "Ge 0.00 9.74 12.94", "Ge 4.02 9.74 12.95", "Ge 6.02 5.55 13.38", "Ge 2.00 5.56 13.39", "Ge 4.01 4.16 13.54", "Ge 8.03 4.15 13.54", "Ge 2.01 18.16 13.85", "Ge 6.02 18.15 13.86", "Ge 0.00 19.81 13.96", "Ge 4.02 19.82 13.97", "Ge 4.01 14.16 14.50", "Ge 0.00 14.16 14.50", "Ge 2.01 12.75 14.64", "Ge 6.02 12.77 14.66", "Ge 8.01 8.58 15.11", "Ge 4.03 8.58 15.11", "Ge 6.02 7.15 15.25", "Ge 2.01 7.18 15.27", "Ge 2.01 20.77 15.37", "Ge 6.02 20.76 15.38", "Ge 4.01 3.16 15.79", "Ge 8.03 3.16 15.79", "Ge 2.01 17.18 16.10", "Ge 6.02 17.17 16.12", "Ge 4.01 15.80 16.36", "Ge 0.01 15.80 16.36", "Ge 2.01 11.56 16.78", "Ge 6.02 11.66 16.85", "Ge 4.03 10.20 16.97", "Ge 8.01 10.20 16.97", "Ge 6.02 3.64 17.08", "Ge 2.01 3.65 17.08", "Ge 2.01 19.33 17.35", "Ge 6.02 19.31 17.37", "Ge 6.02 6.03 17.46", "Ge 2.01 6.05 17.47", "Ge 3.96 14.68 18.54", "Ge 0.05 14.68 18.54", "Ge 2.01 13.18 18.63", "Ge 4.01 19.82 18.67", "Ge 0.01 19.82 18.67", "Ge 4.02 6.61 18.74", "Ge 6.02 13.31 18.74", "Ge 8.03 6.60 18.74", "Ge 6.02 2.28 19.13", "Ge 2.01 2.29 19.13", "Ge 4.02 9.01 19.15", "Ge 8.02 9.01 19.15", "Ge 8.03 2.89 20.40", "Ge 4.02 2.90 20.41", "Ge 2.01 9.58 20.41", "Ge 0.71 16.16 20.43", "Ge 3.30 16.16 20.43", "Ge 6.02 9.60 20.44", "Ge 3.96 18.54 20.76", "Ge 0.06 18.54 20.77", "Ge 2.01 11.99 20.81", "Ge 4.02 5.33 20.84", "Ge 8.03 5.32 20.84", "Ge 6.02 12.02 20.86", "Ge 6.02 19.10 22.03", "Ge 2.01 19.24 22.10", "Ge 2.01 5.91 22.11", "Ge 6.02 5.92 22.12", "Ge 4.00 12.59 22.12", "Ge 8.05 12.59 22.12", "Ge 6.02 21.56 22.49", "Ge 2.01 8.34 22.52", "Ge 3.94 15.00 22.53", "Ge 0.07 15.00 22.53", "Ge 2.01 21.65 22.54", "Ge 6.02 8.35 22.56", "Ge 6.02 15.61 23.72", "Ge 1.99 2.25 23.80", "Ge 6.04 2.25 23.80", "Ge 4.00 8.94 23.82", "Ge 8.05 8.94 23.82", "Ge 2.01 15.57 23.91", "Ge 6.02 18.01 24.22", "Ge 2.01 18.01 24.23", "Ge 2.00 4.67 24.24", "Ge 6.03 4.68 24.24", "Ge 4.01 11.36 24.25", "Ge 8.04 11.36 24.25", "Ge 0.00 18.61 25.51", "Ge 6.02 11.96 25.51", "Ge 4.02 18.62 25.51", "Ge 4.01 5.27 25.52", "Ge 8.03 5.29 25.53", "Ge 2.01 11.95 25.54", "Ge 6.02 14.39 25.89", "Ge 3.99 7.70 25.94", "Ge 0.00 21.03 25.94", "Ge 8.05 7.71 25.95", "Ge 4.02 21.03 25.95", "Ge 2.01 14.36 26.02", "Ge 6.02 8.33 27.16", "Ge 2.00 21.63 27.23", "Ge 8.00 14.98 27.23", "Ge 6.03 21.63 27.23", "Ge 4.04 14.99 27.24", "Ge 2.01 8.30 27.29", "Ge 6.02 10.74 27.64", "Ge 8.02 17.40 27.65", "Ge 4.02 17.42 27.66", "Ge 4.01 4.07 27.67", "Ge 2.01 10.73 27.67", "Ge 8.03 4.08 27.67", "Ge 8.02 11.33 28.93", "Ge 4.02 11.34 28.93", "Ge 2.00 18.01 28.94", "Ge 6.03 18.02 28.94", "Ge 6.02 4.68 28.94", "Ge 2.01 4.68 28.96", "Ge 6.02 7.12 29.27", "Ge 8.01 13.75 29.36", "Ge 4.03 13.76 29.36", "Ge 1.99 20.44 29.38", "Ge 6.04 20.44 29.38", "Ge 2.01 7.08 29.46", "Ge 2.01 14.34 30.62", "Ge 4.01 21.01 30.64", "Ge 7.96 7.69 30.65", "Ge 4.09 7.69 30.65", "Ge 6.02 14.35 30.66", "Ge 0.00 21.10 30.69", "Ge 2.01 16.77 31.06", "Ge 8.01 10.10 31.06", "Ge 4.03 10.11 31.06", "Ge 6.02 16.78 31.07", "Ge 6.02 3.45 31.08", "Ge 2.01 3.59 31.15", "Ge 2.01 10.67 32.32", "Ge 4.01 17.37 32.34", "Ge 8.03 17.37 32.34", "Ge 6.02 10.70 32.37", "Ge 7.97 4.15 32.41", "Ge 4.07 4.16 32.41", "Ge 2.01 13.09 32.74", "Ge 7.32 6.53 32.75", "Ge 4.73 6.53 32.75", "Ge 6.02 13.11 32.77", "Ge 4.01 19.79 32.77", "Ge 8.03 19.80 32.78", "Ge 4.01 13.68 34.03", "Ge 8.04 13.68 34.03", "Ge 6.02 20.40 34.05", "Ge 2.01 20.41 34.05", "Ge 8.03 16.09 34.44", "Ge 4.01 16.09 34.44", "Ge 2.01 9.38 34.44", "Ge 8.02 2.87 34.51", "Ge 4.02 2.87 34.51", "Ge 6.02 9.51 34.55", "Ge 7.98 8.02 34.64", "Ge 4.07 8.02 34.64"]}, "notes_on_the_results": {"doubts": ["Few or none of the search's random starts led straight to this form, so a lower one may well exist.", "On the final mesh the cleaved cell has a force of 0.3 eV/Å left.", "In HSE06 the bicrystal is spin-polarised."]}, "run_times": ["search for the boundary's low forms, on Tersoff's potential for silicon (in LAMMPS) and the learned potential PET-MAD, 2 runs: 1,206 to 1,570 s each on 16 vCPUs (AMD EPYC, Intel Xeon).", "search for the boundary's low forms, on Kumagai's potential for silicon (in LAMMPS) and the learned potential PET-MAD, 2 runs: 1,152 to 1,657 s each on 16 vCPUs (AMD EPYC).", "r²SCAN relaxation of the bulk, in our DFT code (2 atoms): 6 s on 16 vCPUs (AMD EPYC).", "r²SCAN relaxation of one form of the boundary, with single points of it and of the perfect crystal, in our DFT code, 3 runs (246 to 248 atoms): 271 to 524 s each on 32 vCPUs (AMD EPYC, Intel Xeon).", "r²SCAN single points of the bicrystal and the perfect crystal, in our DFT code (248 atoms): 541 s on 32 vCPUs (AMD EPYC).", "search for the weakest cut, on the learned potential PET-MAD (248 atoms): 290 s on 16 vCPUs (AMD EPYC).", "r²SCAN relaxation and single point of the cleaved cell, in our DFT code, 2 runs (248 atoms): 1,684 to 2,918 s each on 32 vCPUs (AMD EPYC, Intel Xeon).", "HSE06 relaxation of the bulk, in our DFT code (2 atoms): 26 s on 16 vCPUs (AMD EPYC).", "HSE06 single points of the bicrystal and the perfect crystal, in our DFT code (248 atoms): 383 s on one H100.", "HSE06 single point of the cleaved cell, in our DFT code (248 atoms): 94 s on one H100.", "PBEsol relaxation of the bulk, in our DFT code (2 atoms): 5 s on 16 vCPUs (AMD EPYC).", "PBEsol single points of the bicrystal and the perfect crystal, in our DFT code (248 atoms): 35 s on one H100.", "PBEsol single point of the cleaved cell, in our DFT code (248 atoms): 50 s on one H100.", "r²SCAN single points of the bicrystal and the perfect crystal, in our DFT code, 2 runs (246 atoms): 35 to 53 s each on one H100.", "search for the perfect crystal's weakest flat cut, on the learned potential PET-MAD (50 atoms): 36 s on 8 vCPUs (AMD EPYC).", "r²SCAN relaxation and single point of the cleaved cell, in our DFT code (50 atoms): 19 s on one H100.", "r²SCAN relaxation and single point of the cleaved cell, in our DFT code (18 atoms): 138 s on 8 vCPUs (Intel Xeon)."]}